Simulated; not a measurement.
{"formula": "IrPd3Ga4", "space_group": "R3", "property": "Bader charges", "method": {"name": "r²SCAN, with Bader's analysis of the density", "program": "our DFT code", "known_error": "In our tests on over 100 crystals, our DFT code's and VASP's mean charges of an element differed by 0.01 e in the median, and by about 0.3 e at most, in perchlorates, where our DFT code's match a calculation with all the electrons."}, "notes": ["A Bader charge is not an oxidation state: in a salt it's usually smaller, and in an alloy it also counts how the atoms share the space.", "Our own script averages the atoms' charges, and gives any maximum of the density on a bond between two like atoms of a non-metal or metalloid to those atoms.", "Electrons between the atoms, as in an electride, count as an atom's unless the density has a maximum there.", "The values leave out spin–orbit coupling."], "values": {"mean_charges_e": {"Ir": -0.99, "Pd": -0.5, "Ga": 0.62}, "mean_basin_volumes_Å3": {"Ir": 19.5, "Pd": 16.6, "Ga": 11.9}}, "structure": {"cell": {"a": 6.981, "c": 8.32}, "sites": [["Ir", "3a", 0, 0, 0], ["Pd", "9b", 0.0238, 0.7678, 0.4738], ["Ga", "3a", 0, 0, 0.7007], ["Ga", "9b", 0.1058, 0.3901, 0.8995]], "relaxed_in": "r²SCAN", "starting_structure": "a guess, made by putting other elements into another crystal's structure, and relaxing or resizing it with learned potentials"}, "ground_state": {"method": "r²SCAN", "program": "our DFT code", "energy_above_hull_meV_per_atom": 4, "magnetic_order": "none"}, "run_times": {"this_property": ["Our DFT code, r²SCAN single point with Bader charges (8 atoms, 864 k-points): 61 s on 4 vCPUs (AMD EPYC)."]}}